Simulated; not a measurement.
{"formula": "CuInAt4", "space_group": "I-4", "property": "effective masses", "method": {"name": "r²SCAN+rVV10 without spin–orbit coupling or phonons, as the bare bands' conductivity masses, averaged over each edge's carriers at 300 K", "program": "The DFT code and BoltzTraP2 26.3.1"}, "notes": ["A carrier's mass is the harmonic mean over directions.", "The distance to the next band is the least at one k-point, among the states within 0.1 eV of the edge.", "Spin–orbit coupling on its heavy atoms can change the masses markedly.", "The remaining notes are on the crystal's structure and ground state.", "Nearly all the compounds of At from which the hull is built are copies of like elements' compounds, so a missing competing phase is likelier than usual.", "Spin–orbit coupling, left out unless a result names it, is strong in At. In our r²SCAN tests it raised four astatides' formation energies by 0.2 eV per At atom, lowered KAtF₄'s by as much, and narrowed the astatides' gaps by up to 0.9 eV.", "The ground state's two gaps alone don't show whether spin–orbit coupling has inverted the bands.", "With spin–orbit coupling a gap in r²SCAN+rVV10 is usually too narrow, unless the bands are inverted, so it needn't be nearer the real one than the gap without."], "caution": "Some of these results are doubtful; see the notes after them.", "values": {"electron_mass_mₑ": 0.21, "electron_masses_by_direction_mₑ": {"in the ab plane": 0.19, "along c": 0.25}, "electron_density_of_states_mass_mₑ": 0.19, "effective_density_of_conduction_states_at_300_K_per_cm3": 2.1e+18, "conduction_bottom_at": "Γ", "distance_to_the_next_conduction_band_eV": 1.97, "hole_mass_mₑ": 1.3, "hole_masses_by_direction_mₑ": {"in the ab plane": 1.3, "along c": 1.2}, "hole_density_of_states_mass_mₑ": 1.8, "effective_density_of_valence_states_at_300_K_per_cm3": 6e+19, "valence_top_at": "Γ", "distance_to_the_next_valence_band_eV": 0.0}, "structure": {"cell": {"a": 6.282, "c": 12.231}, "sites": [["Cu", "2a", 0, 0, 0], ["In", "2c", 0, 0.5, 0.25], ["At", "8g", 0.2407, 0.2689, 0.8825]], "relaxed_in": "r²SCAN+rVV10", "starting_structure": "a guess, made by putting other elements into another crystal's structure, with its cell estimated from like compounds, by learned potentials and a fit to DFT's volumes"}, "ground_state": {"method": "r²SCAN+rVV10", "program": "dft", "energy_above_hull_meV_per_atom": 0, "magnetic_order": "none"}, "notes_on_the_results": {"notes": ["The remaining notes are on the crystal's structure and ground state.", "At its size, the gap in r²SCAN+rVV10 is typically 20 to 40% too narrow, by our tests, and can be under half the real one."], "on_the_method": {"known_error": "Spin–orbit coupling takes much of this crystal's gap, so these masses can be far off, which our tests don't cover."}}, "run_times": {"this_property": ["r²SCAN+rVV10 single point with band energies, 2 runs (6 atoms, 5×5×5 k-mesh): 75 s (bands at 39 k-points) and 1.8 min (bands at 78 k-points) on 4 vCPUs (Intel Xeon).", "r²SCAN+rVV10 single point with band energies, 4 runs (6 atoms, 5×5×5 k-mesh): from 58 s (bands at 233 k-points) to 84 s (bands at 259 k-points) on 16 vCPUs (Intel Xeon), summing to 4.9 min.", "BoltzTraP2, band interpolation and Boltzmann transport (6 atoms, 4 bands, 577 irreducible k-points): 23 s on 4 vCPUs (AMD EPYC).", "Together these used 92 vCPU-minutes."]}}